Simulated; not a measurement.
{"subject": "Segregation of Si to the Σ5 (310)[001] symmetric tilt boundary of Cu (fcc)", "series": ["Guests at the Σ5 (310)[001] symmetric tilt boundary of Cu (fcc), in which the guest changes", "Si at the grain boundaries of Cu (fcc), in which the boundary changes", "Si at the Σ5 (310)[001] symmetric tilt boundary of fcc metals, in which the host changes"], "method": "Plane-wave PAW r²SCAN, at a cutoff of 450 eV, with no spin–orbit coupling, zero-point energy or entropy. The periodic cell has 160 sites and one guest for every 0.81 nm² of the boundary, 9.1 Å from its images. Its size is fixed, and its second boundary, whose atoms are held, is 11.6 Å away. The learned potential PET-MAD proposed forms at the boundary from 54 starts. r²SCAN relaxed 7 of those forms, mostly the likeliest to be lowest. The perfect crystal, in a cell of 108 sites, was searched likewise. The starts had the guest both on sites and in holes, and an atom that it replaces goes to the perfect crystal. A guest beside a vacancy wasn't tried, and a large one may lie lower there. Relaxations ran to 0.015 eV/Å, looser than the program's default, on 4 k-points with a Gaussian smearing of 0.25 eV. Each energy is a single point on 32 k-points, at a smearing of 0.15 eV, with a search for lower electronic states, extrapolated to no smearing. In those the program solves a few k-points and interpolates to the rest, which isn't its default, and the search's trials take a coarser mesh. The other cells' meshes are about as dense. The other methods are such single points on r²SCAN's lowest structures, scaled to their own volume of Cu: PBEsol (360 eV, lengths × 0.9964) and RPBE (360 eV, lengths × 1.0269). Neighbours are an element's atoms up to 1.25 times as far as its nearest. A segregation energy is a form's energy less that of the guest's lowest form in the perfect crystal, so a negative one means that the boundary binds it. Whether the guest would dissolve or precipitate isn't tested.", "known_errors": "In our tests on 14 cases in metals, twice the area moved the lowest segregation energy by 0.04 eV on average (6% of the mean size, and at most 0.20 eV), and the change in the work of separation by 0.05 eV on average (5% of the mean size, and at most 0.39 eV). Harder searches on other potentials found a form over 0.05 eV lower, in the bulk or at the boundary, in none of 40 random cases, and on the faces in 1 of 40.", "lab_check": "This sort missed its lab check, of segregation energies in metals. Differences between guests' enthalpies in one metal were off by 0.43 eV, or 139% of their measured size. The median of three of our higher-energy boundaries stood for a polycrystal. Ours is the lowest site's energy at 0 K, while a measurement is made hot, and averages over many sites.", "clean_boundary": {"method": "r²SCAN", "crystal": "fcc", "sigma": 5, "disorientation_deg": 36.87, "energy_J_m2": 0.972, "excess_volume_A": 0.33, "work_of_separation_J_m2": 2.82, "roomiest_hole_radius_A": 2.03, "roomiest_hole_radius_in_the_bulk_A": 1.79, "repeat_in_coincidence_cells": 1, "found_by": "A search of 1,189 trials on interatomic potentials, ranked by the learned PET-MAD, varied the grains' slide, the boundary's number of atoms and its repeat, at the crystal's composition. r²SCAN relaxed the lowest candidates, and this is the lowest of those that ended soundly, or the simplest that ties with it."}, "in_the_perfect_crystal": [{"form": "in place of Cu", "r²SCAN": {"site_without_the_guest": {"neighbours": "12 Cu at a mean 2.53 Å", "Voronoi_volume_A3": 11.4}, "guest_to_neighbours_A": {"Cu": [2.52, 2.52, 2.52, 2.52, 2.52, 2.52, 2.52, 2.52, 2.52, 2.52, 2.52, 2.52]}, "guest_Voronoi_volume_A3": 11.3, "largest_move_of_the_host_A": 0.02, "guest_Bader_charge_e": 0.1}}], "at_the_boundary": [{"form": "in place of Cu, on the plane (the tightest site)", "such_places_per_nm2": 4.95, "r²SCAN": {"site_without_the_guest": {"neighbours": "10 Cu at a mean 2.47 Å", "Voronoi_volume_A3": 11.4}, "guest_to_neighbours_A": {"Cu": [2.38, 2.38, 2.4, 2.4, 2.4, 2.4, 2.5, 2.5, 2.53, 2.53]}, "guest_Voronoi_volume_A3": 11.0, "largest_move_of_the_host_A": 0.05, "guest_Bader_charge_e": 0.09, "segregation_energy_eV": -0.35}}, {"form": "in place of Cu, 1.1 Å from the plane", "such_places_per_nm2": 9.89, "r²SCAN": {"site_without_the_guest": {"neighbours": "10 Cu at a mean 2.49 Å", "Voronoi_volume_A3": 11.9}, "guest_to_neighbours_A": {"Cu": [2.26, 2.4, 2.41, 2.41, 2.41, 2.49, 2.5, 2.51, 2.63, 2.63]}, "guest_Voronoi_volume_A3": 11.6, "largest_move_of_the_host_A": 0.05, "guest_Bader_charge_e": 0.16, "segregation_energy_eV": -0.33}}, {"form": "interstitial, on the plane", "such_places_per_nm2": 4.95, "r²SCAN": {"nearest_site_of_the_clean_cell_A": 2.02, "guest_to_neighbours_A": {"Cu": [2.27, 2.27, 2.29, 2.31, 2.32, 2.32, 2.32, 2.47, 2.47, 2.84]}, "guest_Voronoi_volume_A3": 9.9, "largest_move_of_the_host_A": 0.27, "guest_Bader_charge_e": 0.29, "segregation_energy_eV": -0.14}}, {"form": "in place of Cu, 2.7 Å from the plane", "such_places_per_nm2": 9.89, "r²SCAN": {"site_without_the_guest": {"neighbours": "12 Cu at a mean 2.55 Å", "Voronoi_volume_A3": 11.6}, "guest_to_neighbours_A": {"Cu": [2.4, 2.4, 2.48, 2.48, 2.49, 2.5, 2.51, 2.52, 2.54, 2.54, 2.6]}, "guest_Voronoi_volume_A3": 11.5, "largest_move_of_the_host_A": 0.14, "guest_Bader_charge_e": 0.14, "segregation_energy_eV": -0.06}}, {"form": "in place of Cu, 1.6 Å from the plane", "such_places_per_nm2": 9.89, "r²SCAN": {"site_without_the_guest": {"neighbours": "11 Cu at a mean 2.54 Å", "Voronoi_volume_A3": 12.2}, "guest_to_neighbours_A": {"Cu": [2.39, 2.4, 2.47, 2.49, 2.5, 2.5, 2.5, 2.51, 2.51, 2.53]}, "guest_Voronoi_volume_A3": 11.9, "largest_move_of_the_host_A": 0.13, "guest_Bader_charge_e": 0.16, "segregation_energy_eV": -0.05}}, {"form": "in place of Cu, 2.1 Å from the plane", "such_places_per_nm2": 9.89, "r²SCAN": {"site_without_the_guest": {"neighbours": "12 Cu at a mean 2.56 Å", "Voronoi_volume_A3": 11.8}, "guest_to_neighbours_A": {"Cu": [2.37, 2.39, 2.49, 2.5, 2.5, 2.5, 2.5, 2.5, 2.51, 2.51]}, "guest_Voronoi_volume_A3": 11.6, "largest_move_of_the_host_A": 0.14, "guest_Bader_charge_e": 0.15, "segregation_energy_eV": -0.04}}, {"form": "in place of Cu, on the plane (the roomiest site)", "such_places_per_nm2": 4.95, "r²SCAN": {"site_without_the_guest": {"neighbours": "14 Cu at a mean 2.75 Å", "Voronoi_volume_A3": 14.1}, "guest_to_neighbours_A": {"Cu": [2.51, 2.51, 2.53, 2.53, 2.64, 2.65, 2.66, 2.68, 2.68, 2.72, 3.06, 3.13, 3.13]}, "guest_Voronoi_volume_A3": 13.7, "largest_move_of_the_host_A": 0.12, "guest_Bader_charge_e": 0.09, "segregation_energy_eV": 0.27}}], "lowest_form": {"segregation_energy_eV": {"r²SCAN": -0.35, "PBEsol": -0.34, "RPBE": -0.31}, "agreement": "The methods agree on the sign. In r²SCAN, PBEsol and RPBE the boundary binds the guest. They span 0.04 eV, or 11% of the largest."}, "cohesion": {"method": "The cell is parted at the weakest cut that was found for the clean boundary (others may be as weak) by 13 Å of vacuum, with a dipole correction, and relaxed. The change in the work of separation is the guest's energy on the faces less that in its lowest form at the boundary (Rice and Wang's measure), so a positive one strengthens it and a negative one embrittles it. This is ideal brittle parting, with no plasticity, and it matters only as far as the guest gathers there. r²SCAN relaxed 3 of the potential's forms on the faces.", "lab_check": "This sort passed its lab check, of the sign of a guest's effect on cohesion in metals. Most of those measurements are loose, and the size of the change is unchecked.", "with_the_guest_in_its_lowest_form_on_or_just_under_either_face": {"form": "added, 0.4 Å beyond the outermost plane of a face", "r²SCAN": {"guest_to_neighbours_A": {"Cu": [2.37, 2.37, 2.38, 2.38, 2.41, 2.41]}, "largest_move_of_the_host_A": 0.17, "guest_Bader_charge_e": 0.08, "change_in_work_function_eV": 0.18, "segregation_energy_eV": -0.47}, "change_in_work_of_separation_eV_per_guest": {"r²SCAN": -0.12, "PBEsol": -0.05, "RPBE": 0.01}, "at_this_coverage": {"r²SCAN": {"J_m2": -0.02, "percent_of_the_clean_work": -0.8}}, "agreement": "In r²SCAN it lowers the work of separation of the boundary. In PBEsol and RPBE the value is within 0.05 eV of zero. They span 0.13 eV, or 108% of the largest."}, "with_the_guest_left_where_that_cut_finds_it": {"form": "in place of Cu, in the outermost plane of a face", "r²SCAN": {"site_without_the_guest": {"neighbours": "6 Cu at a mean 2.46 Å"}, "guest_to_neighbours_A": {"Cu": [2.38, 2.38, 2.39, 2.4, 2.4, 2.42]}, "largest_move_of_the_host_A": 0.09, "guest_Bader_charge_e": 0.1, "change_in_work_function_eV": 0.08, "segregation_energy_eV": -0.36}, "change_in_work_of_separation_eV_per_guest": {"r²SCAN": -0.01, "PBEsol": 0.04, "RPBE": 0.11}, "at_this_coverage": {"r²SCAN": {"J_m2": 0.0, "percent_of_the_clean_work": -0.1}}, "agreement": "In RPBE it raises the work of this parting, which isn't the easiest. In r²SCAN and PBEsol the value is within 0.05 eV of zero. They span 0.12 eV, or 109% of the largest."}}, "structure": {"about": "The lowest form at the boundary, relaxed in r²SCAN, in Å, from the guest outwards. The boundary is normal to z.", "cell": [[7.151, 5.654, 0.0], [-7.151, 5.654, 0.0], [0.0, 0.0, 23.268]], "atoms": "Si 0.00 0.00 0.00; Cu 0.00 1.20 2.06; Cu 0.00 1.19 -2.06; Cu 1.79 -0.50 -1.52; Cu 1.79 -0.50 1.52; Cu -1.79 -0.50 1.52; Cu -1.79 -0.50 -1.52; Cu 0.00 -2.22 -1.15; Cu 0.00 -2.22 1.15; Cu 1.76 1.82 0.00; Cu -1.76 1.81 0.00; Cu 0.00 -1.06 -3.30; Cu 0.00 -1.06 3.30; Cu 3.62 0.02 0.00; Cu -3.62 0.02 0.00; Cu 0.00 3.46 -1.15; Cu 0.00 3.46 1.15; Cu 1.79 -3.79 -0.01; Cu -1.79 -3.79 0.00; Cu 1.78 0.62 -3.82; Cu 1.78 0.62 3.82; Cu -1.78 0.62 3.82; Cu -1.79 0.62 -3.82; Cu -1.80 -2.79 -2.70; Cu 1.80 -2.79 2.70; Cu 1.79 -2.79 -2.71; Cu -1.80 -2.79 2.71; Cu -3.57 1.20 2.10; Cu 3.57 1.20 -2.11; Cu 3.57 1.20 2.11; Cu -3.57 1.20 -2.10; Cu 1.78 2.86 -2.71; Cu -1.78 2.86 2.71; Cu 1.78 2.86 2.71; Cu -1.78 2.86 -2.71; Cu 3.60 -2.23 -1.15; Cu -3.60 -2.23 1.15; Cu -3.60 -2.23 -1.14; Cu 3.60 -2.23 1.15; Cu 0.00 -4.44 -2.11; Cu 0.00 -4.44 2.11; Cu 0.00 2.31 4.39; Cu 0.00 2.31 -4.39; Cu 3.57 -1.05 -3.28; Cu 3.57 -1.05 3.28; Cu -3.57 -1.05 -3.28; Cu -3.57 -1.05 3.29; Cu 0.00 -3.34 4.39; Cu 0.00 -3.34 -4.39; Cu 1.79 -1.64 4.97; Cu 1.79 -1.64 -4.98; Cu -1.79 -1.64 -4.97; Cu -1.79 -1.64 4.98; Cu 0.00 0.06 -5.54; Cu 0.00 0.06 5.54; Cu 0.00 -5.62 0.00; Cu 5.37 -0.49 -1.58; Cu -5.37 -0.49 1.58; Cu 5.37 -0.49 1.58; Cu -5.37 -0.49 -1.58; Cu 0.00 4.61 -3.30; Cu 0.00 4.61 3.31; Cu 3.57 2.32 -4.39; Cu -3.57 2.32 4.39; Cu 3.57 2.32 4.40; Cu -3.57 2.32 -4.40; Cu 1.78 1.75 -6.09; Cu 1.78 1.75 6.09; Cu -1.79 1.75 6.09; Cu -1.79 1.75 -6.09; Cu 3.57 0.06 -5.54; Cu 3.57 0.06 5.54; Cu -3.58 0.06 -5.54; Cu -3.58 0.06 5.54; Cu 5.36 0.63 -3.83; Cu -5.36 0.63 3.83; Cu 5.36 0.63 3.84; Cu -5.36 0.63 -3.84; Cu 1.79 4.02 -4.97; Cu 1.79 4.02 4.97; Cu -1.79 4.02 4.97; Cu -1.79 4.02 -4.97; Cu 0.00 -2.21 -6.66; Cu 0.00 -2.21 6.66; Cu 1.78 -3.91 -6.10; Cu 1.79 -3.90 6.10; Cu -1.79 -3.90 6.10; Cu -1.79 -3.91 -6.09; Cu 1.78 -0.51 -7.24; Cu -1.79 -0.51 -7.24; Cu 1.78 -0.51 7.24; Cu -1.79 -0.51 7.24; Cu 0.00 3.45 -6.65; Cu 0.00 3.45 6.65; Cu 0.00 -5.59 -5.54; Cu 0.00 -5.59 5.55; Cu 3.57 -2.21 6.66; Cu 3.57 -2.21 -6.66; Cu -3.58 -2.21 -6.66; Cu -3.58 -2.21 6.66; Cu 0.00 1.18 -7.81; Cu 0.00 1.18 7.81; Cu 3.57 1.18 -7.81; Cu 3.57 1.18 7.81; Cu -3.58 1.18 -7.80; Cu -3.58 1.18 7.81; Cu 1.78 -2.80 -8.34; Cu 1.78 -2.79 8.34; Cu -1.79 -2.80 -8.34; Cu -1.79 -2.79 8.34; Cu 0.00 -1.05 -8.93; Cu -0.01 -1.06 8.93; Cu 0.00 -4.47 -7.81; Cu 1.78 2.86 -8.34; Cu 0.00 -4.47 7.81; Cu 1.78 2.86 8.34; Cu -1.79 2.86 -8.34; Cu -1.79 2.86 8.34; Cu 5.36 -0.51 -7.24; Cu 5.36 -0.51 7.24; Cu -5.37 -0.51 -7.24; Cu -5.37 -0.51 7.24; Cu 3.57 -1.06 -8.93; Cu 3.57 -1.05 8.93; Cu -3.58 -1.06 -8.93; Cu -3.58 -1.06 8.93; Cu 1.78 0.61 -9.53; Cu 1.78 0.61 9.54; Cu -1.79 0.61 -9.53; Cu -1.79 0.61 9.53; Cu 0.00 4.60 -8.93; Cu -0.01 4.60 8.93; Cu -0.01 2.31 -10.07; Cu -0.01 2.31 10.07; Cu -0.01 -3.35 -10.07; Cu -0.01 -3.35 10.07; Cu 1.78 -1.62 -10.49; Cu -1.79 -1.62 -10.49; Cu 1.78 -1.62 10.49; Cu -1.79 -1.62 10.49; Cu 3.57 2.31 -10.07; Cu 3.57 2.31 10.07; Cu -3.58 2.31 -10.07; Cu -3.58 2.31 10.07; Cu 5.36 0.60 -9.53; Cu 5.36 0.61 9.54; Cu -5.37 0.61 -9.53; Cu -5.37 0.61 9.53; Cu 1.78 4.03 -10.49; Cu -1.79 4.03 -10.49; Cu 1.78 4.03 10.49; Cu -1.79 4.03 10.49; Cu -0.01 -0.04 -11.63; Cu 1.78 1.80 -11.63; Cu -1.79 1.80 -11.63; Cu 3.57 -0.04 -11.63; Cu -3.58 -0.04 -11.63; Cu 1.78 -3.86 -11.63; Cu -1.79 -3.86 -11.63; Cu -0.01 5.61 -11.63"}, "run_times": ["relaxations with the learned potential PET-MAD, which propose the guest's sites, 3 runs (108 to 160 atoms): 118 to 339 s each on 16 vCPUs (AMD EPYC, Intel Xeon).", "r²SCAN relaxation, 13 runs (108 to 161 atoms): 94 to 286 s each on 8 vCPUs (AMD EPYC).", "r²SCAN single point, with a search for lower electronic states, in the DFT code, 2 runs (108 atoms): 354 to 399 s each on 16 vCPUs (AMD EPYC).", "PBEsol stresses of the perfect crystal, for its lattice, in the DFT code (1 atoms): 4 s on 16 vCPUs (AMD EPYC).", "PBEsol single point, with a search for lower electronic states, in the DFT code, 2 runs (108 atoms): 319 to 565 s each on 8 vCPUs (AMD EPYC).", "RPBE stresses of the perfect crystal, for its lattice, in the DFT code (1 atoms): 5 s on 16 vCPUs (AMD EPYC).", "RPBE single point, with a search for lower electronic states, in the DFT code, 2 runs (108 atoms): 466 to 529 s each on 8 vCPUs (AMD EPYC).", "r²SCAN single point, with a search for lower electronic states, in the DFT code, 10 runs (160 to 161 atoms): 51 to 88 s each on one H200.", "r²SCAN single point, with a search for lower electronic states, in the DFT code (160 atoms): 60 s on one H100.", "PBEsol single point, with a search for lower electronic states, in the DFT code, 3 runs (160 to 161 atoms): 29 to 34 s each on one H200.", "PBEsol single point, with a search for lower electronic states, in the DFT code (160 atoms): 26 s on one H100.", "RPBE single point, with a search for lower electronic states, in the DFT code, 4 runs (160 to 161 atoms): 26 to 35 s each on one H200.", "r²SCAN relaxation (160 atoms): 147 s on 16 vCPUs (AMD EPYC).", "r²SCAN relaxation, 3 runs (160 to 161 atoms): 12 to 13 s each on one H200.", "r²SCAN relaxation (160 atoms): 14 s on one H100.", "PBEsol single point, with a search for lower electronic states, in the DFT code (160 atoms): 970 s on 16 vCPUs (AMD EPYC).", "RPBE single point, with a search for lower electronic states, in the DFT code (160 atoms): 917 s on 16 vCPUs (AMD EPYC)."]}